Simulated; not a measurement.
{"formula": "Cs4SrMg3F12", "space_group": "R-3m", "property": "orbital make-up of the electronic states", "method": {"name": "r²SCAN, with Löwdin's projections of the states", "program": "our DFT code", "known_error": "In our tests on 61 crystals, our DFT code and VASP agreed within 0.05 eV on a centre and 1 point on a share nine times in ten, but another choice of orbitals often changes a share by 10 to 60% of itself, and typically moves a centre by 0.1 eV, or by 0.3 for an early metal's d and 0.7 for a metal's p."}, "notes": ["Our DFT code projects the states on free atoms' orbitals, made orthogonal by Löwdin's method, and our own script averages over energy, so counts and shares are approximate.", "A shell's centre is the mean energy of the middle 80% of its filled states, over all its element's atoms, and its marks are the means around their 10% and 90% points. Its count includes its share of the bonds, so a formally empty shell has one too.", "What a shell has below the lowest energy that is counted, as in the 2s bands of N, O and F, is left out, so its count can be short.", "Energies are from the valence-band top, and states are counted down to −12 eV, or −17 for Cs 5p. A shell may have gaps between its marks, so its centre is a mean and needn't be a level. Weight in a distant band can pull a mark far out, and the centre too.", "The shares of the highest filled and the lowest empty state are means over any states that are degenerate with them. Those within 0.3 eV can differ, since a flatter band nearby can outweigh that state.", "The empty d shell of Sr is projected on for the shares, and not for the counts.", "The empty d shell of Cs isn't projected on, so the other atoms' shares take in part of that weight.", "The d shell of Sr is wide enough to take in part of the neighbours' states, so its weight in the filled states can be too high.", "These states are calculated without spin–orbit coupling, which would split Cs 5p.", "The remaining notes are on the crystal's structure and ground state.", "The gap of a halide in r²SCAN is typically 25 to 35% too narrow, by our tests."], "caution": "Some of these results are doubtful; see the notes after them.", "structure": {"cell": {"a": 6.321, "c": 30.443}, "sites": [["Cs", "6c", 0, 0, 0.1323], ["Cs", "6c", 0, 0, 0.2821], ["Sr", "3a", 0, 0, 0], ["Mg", "3b", 0, 0, 0.5], ["Mg", "6c", 0, 0, 0.4111], ["F", "18h", 0.1373, 0.8627, 0.4575], ["F", "18h", 0.1527, 0.8473, 0.6221]], "relaxed_in": "r²SCAN", "starting_structure": "a guess, made by putting other elements into another crystal's structure, and relaxing or resizing it with learned potentials"}, "values": {"filled_shells": {"Cs 5p": {"electrons_per_atom": 5.9, "centre_eV": -4.45, "lower_mark_eV": -4.7, "upper_mark_eV": -3.3}, "F 2p": {"electrons_per_atom": 5.8, "centre_eV": -0.93, "lower_mark_eV": -2.1, "upper_mark_eV": -0.2}}, "shares_within_0.3_eV_of_the_valence_band_top_percent": {"F 2p": 97, "the rest": 3}, "shares_within_0.3_eV_of_the_conduction_band_bottom_percent": {"F 2p": 1, "the rest": 99}, "shares_of_the_highest_filled_state_percent": {"F 2p": 100}, "shares_of_the_lowest_empty_state_percent": {"the rest": 100}}, "ground_state": {"method": "r²SCAN", "program": "our DFT code", "energy_above_hull_meV_per_atom": 0, "magnetic_order": "none"}, "notes_on_the_results": {"notes": ["The highest energy at which Cs 5p holds most of the states is −4.06 eV, and the next band begins 1.50 eV above that.", "The rest of the states lies in shells that aren't named, such as most elements' outer s, or in no orbital, as between the atoms. At the conduction-band bottom it is so large that the named shells are a poor description. Most metals' empty p shells aren't projected on, so their neighbours' counts and shares take in part of that weight."]}, "run_times": {"this_property": ["Our DFT code, r²SCAN single point with density of states, 2 runs (20 atoms, 5×5×5 k-mesh, 11×11×11 k-mesh for the density of states): 30 to 81 s each on 16 vCPUs (Intel Xeon).", "Of these, the runs added for the analysis of the shells (methods run: r²SCAN) used 22 vCPU-minutes.", "Of these, the runs added for the analysis of the band edges (methods run: r²SCAN) used 8.0 vCPU-minutes.", "A calculation may also rest on runs that weren't added for it."]}}